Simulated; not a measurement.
{"material": "Fm-3m PbTe(110) on Pm-3m CsCl(110)", "family": "junctions of semiconductors and insulators", "design": {"substrate": "CsCl", "film": "PbTe", "fit": 1}, "method": "One abrupt interface between two stoichiometric slabs in vacuum, at 0 K, with the film strained to the substrate. Indices are on the axes of each space group's standard setting. Each crystal was relaxed beforehand in r²SCAN+rVV10 in VASP. The learned potential PET-MAD ranked its faces and endings, and with D3 chose the arrangement, and but for magnetic metals and some other magnets set the film's thinning and inner displacements and each slab's far face, which DFT holds as they are. r²SCAN+rVV10 in our DFT code (PAW, 480 eV, dipole correction) relaxed up to 6 Å on each side of the interface, and the same atoms of each slab alone, for up to three pairs of endings. The values are those of the pair with the highest work of separation less the cost of its two cuts, which is the potential's less what the bare slabs gain in DFT. Band edges are those of the unstrained bulk crystals in HSE06, plus any spin–orbit shift, lined up by the atoms' potentials in each slab's middle, and followed to the interface along any field there. The spin–orbit shifts of PbTe are HSE06's own, on that build. They're how far the whole zone's edges move, against the mean potential, when the coupling is turned on. The spin–orbit shifts of CsCl are from r²SCAN in VASP.", "check_against_measurements": {"summary": "The valence offsets were compared with published measurements on 103 pairs, whatever face was measured, and the conduction offsets on 40, many of them derived from measured gaps. They were 0.91 and 0.93 eV off (root mean square). Half of the valence offsets were within 0.38 eV, but 19 missed by over 1 eV, and the worst by 3.9 eV. Sorted afterwards, those with a face that is said to be made neutral by a partly filled plane, or with a warning of a field, did no better than predicting no change, and those with a gap of over 6 eV were about 1.2 eV off. The work and the dipole are unchecked. About a fifth of the library was added after this comparison: most of its magnets, ordered alloys and semimetals, every crystal of over 24 atoms, and those with Pr, Nd or a noble gas.", "properties": {"valence offset": {"bar": "missed, with a mean error in a change of 0.92 eV, against a bar of 0.35 and 1.76 for predicting no change", "least_change_taken_as_resolved": "0.95 eV"}, "conduction offset": {"bar": "missed, with a mean error in a change of 0.70 eV, against a bar of 0.35 and 1.42 for predicting no change", "least_change_taken_as_resolved": "0.95 eV"}}}, "known_limit": "Our DFT code often warns that a k-mesh, which is shifted off Γ, lacks the crystal's symmetry. For 107 bulk crystals with that warning, the HSE06 gaps were within 0.1 eV of VASP's. Its effect on the slabs is untested.", "warnings": ["Nothing tests how far the two crystals would react in time, or whether this interface could be grown. Other faces, endings or oxygen contents can give very different values."], "caution": "Some of these results are doubtful; see the notes after them.", "substrate": {"formula": "CsCl", "space_group": "Pm-3m", "lattice_lengths_A": [4.092, 4.092, 4.092], "face": "(110)", "cells_in_the_ending": 1, "outer_planes_before_relaxing": "CsCl, CsCl at 2.9 Å", "on_the_relaxed_bare_face": "each element's outermost atom lies at a depth of 0.0 Å for Cs and 0.0 Å for Cl", "hse06_gap_eV": 6.59, "r2scan_rvv10_gap_without_spin_orbit_coupling_eV": 5.82, "spin_orbit_coupling_included": true, "bare_ionisation_energy_eV": 6.49, "bare_electron_affinity_eV": -0.1}, "film": {"formula": "PbTe", "space_group": "Fm-3m", "lattice_lengths_A": [6.508, 6.508, 6.508], "face": "(110)", "cells_in_the_ending": 1, "outer_planes_before_relaxing": "PbTe, PbTe at 2.3 Å", "on_the_relaxed_bare_face": "each element's outermost atom lies at a depth of 0.0 Å for Te and 0.2 Å for Pb", "note": "The lattice lengths are the unstrained crystal's, and the bare levels the strained film's.", "hse06_gap_eV": 0.2, "r2scan_rvv10_gap_without_spin_orbit_coupling_eV": 1.03, "spin_orbit_coupling_included": true, "bare_ionisation_energy_eV": 4.8, "bare_electron_affinity_eV": 4.6}, "fit": "3 cells of PbTe(110) on 4 of CsCl(110), with [1-1-2] along [001], in 94.7 Å² and 116 atoms; the film is strained by +2.7% and +2.7% in the plane and −2.0% along its normal", "values": {"valence_offset_eV": 2.59, "conduction_offset_eV": -3.8, "work_of_separation_J_per_m2": 0.26, "shortest_distance_across_A": 3.04, "interface_dipole_eV": 0.91, "alignment": "straddling (type I), with the lower conduction edge in PbTe and the higher valence edge in PbTe"}, "standard_errors": {}, "definitions": {"valence_offset_eV": "The film's valence edge less the substrate's.", "conduction_offset_eV": "The film's conduction edge less the substrate's.", "work_of_separation_J_per_m2": "The energy to part the interface into two relaxed slabs, with the film still strained.", "shortest_distance_across_A": "The shortest distance between an atom of the substrate and one of the film.", "interface_dipole_eV": "How far joining raises the film's levels against the substrate's, from where a common vacuum level puts them."}, "search": ["the learned potential PET-MAD, with D3's dispersion, relaxed 32 placings, and has a work of separation of 0.25 J/m² for this one", "CsCl ends, before relaxing and in one cell of its face, in CsCl, CsCl at 2.9 Å", "PbTe ends, before relaxing and in one cell of its face, in PbTe, PbTe at 2.3 Å"], "other_endings": [], "bonding": "shortest distance across 3.04 Å (Pb–Cl, the film's atom first); contacts within 1.17 times their covalent radii and 0.7 Å of both atoms' shortest: Te–Cs 6.3 per nm² at 3.74–4.35 Å, Pb–Cs 3.2 per nm² at 3.88–4.22 Å", "structure": {"cell_A": [[8.185, 0.0, 0.0], [0.0, 11.575, 0.0], [0.0, 0.0, 56.0]], "symbols": "Cs Cl Cs Cl Cs Cl Cs Cl Cs Cl Cs Cl Cs Cl Cs Cl Cs Cl Cs Cl Cs Cl Cs Cl Cs Cl Cs Cl Cs Cl Cs Cl Cs Cl Cs Cl Cs Cl Cs Cl Cs Cl Cs Cl Cs Cl Cs Cl Cs Cl Cs Cl Cs Cl Cs Cl Pb Te Pb Te Pb Te Pb Te Pb Te Pb Te Pb Te Pb Te Pb Te Pb Te Pb Te Pb Te Pb Te Pb Te Pb Te Pb Te Pb Te Pb Te Pb Te Pb Te Pb Te Pb Te Pb Te Pb Te Pb Te Pb Te Pb Te Pb Te Pb Te Pb Te", "substrate_atoms": 56, "positions_from_the_learned_potential_A": [[0.0, 5.79, 7.48], [2.05, 2.89, 7.5], [0.01, 2.9, 10.36], [2.04, 5.79, 10.34], [0.0, 0.0, 13.27], [2.05, 2.89, 13.27], [0.0, 2.89, 16.17], [2.05, 0.0, 16.17], [0.0, 0.0, 19.06], [2.05, 2.89, 19.06], [8.15, 2.91, 21.94], [2.06, 0.03, 21.95], [8.18, 0.07, 24.69], [2.27, 2.65, 25.21], [0.0, 11.57, 7.48], [2.05, 8.68, 7.5], [0.01, 8.69, 10.36], [2.04, 0.0, 10.34], [0.0, 5.79, 13.27], [2.05, 8.68, 13.27], [0.0, 8.68, 16.17], [2.05, 5.79, 16.17], [0.0, 5.79, 19.06], [2.05, 8.68, 19.06], [8.17, 8.68, 21.96], [2.06, 5.74, 21.99], [8.18, 5.76, 24.76], [1.98, 8.76, 24.73], [4.1, 5.79, 7.48], [6.14, 2.89, 7.5], [4.1, 2.9, 10.36], [6.14, 5.79, 10.34], [4.09, 0.0, 13.27], [6.14, 2.89, 13.27], [4.09, 2.89, 16.17], [6.14, 0.0, 16.17], [4.09, 0.0, 19.06], [6.14, 2.89, 19.06], [4.09, 2.86, 22.05], [6.12, 11.56, 21.98], [4.24, 11.36, 25.12], [6.1, 3.04, 24.81], [4.1, 11.57, 7.48], [6.14, 8.68, 7.5], [4.1, 8.69, 10.36], [6.14, 0.0, 10.34], [4.09, 5.79, 13.27], [6.14, 8.68, 13.27], [4.09, 8.68, 16.17], [6.14, 5.79, 16.17], [4.09, 5.79, 19.06], [6.14, 8.68, 19.06], [4.09, 8.71, 21.99], [6.11, 5.8, 21.96], [3.99, 5.95, 24.97], [6.25, 8.58, 24.92], [2.51, 6.86, 48.35], [5.23, 4.93, 48.52], [6.6, 6.87, 46.48], [1.14, 4.93, 46.37], [2.5, 6.87, 43.93], [5.23, 4.94, 43.93], [3.87, 3.01, 41.68], [1.14, 4.94, 41.68], [2.5, 6.87, 39.42], [7.96, 8.8, 39.42], [6.6, 6.87, 37.17], [1.14, 4.94, 37.17], [2.5, 6.87, 34.92], [5.23, 4.94, 34.92], [6.6, 6.87, 32.66], [1.14, 4.94, 32.66], [2.58, 6.82, 30.28], [8.02, 8.72, 30.28], [6.41, 7.13, 28.2], [1.28, 4.94, 28.2], [5.23, 10.72, 48.35], [7.96, 8.79, 48.52], [1.15, 10.73, 46.48], [3.87, 8.79, 46.37], [5.23, 10.72, 43.93], [7.96, 8.8, 43.93], [6.6, 6.87, 41.68], [3.87, 8.8, 41.68], [5.23, 10.72, 39.42], [2.5, 1.08, 39.42], [1.14, 10.72, 37.17], [3.87, 8.8, 37.17], [5.23, 10.72, 34.92], [7.96, 8.8, 34.92], [1.14, 10.72, 32.66], [3.87, 8.8, 32.66], [5.25, 10.73, 30.26], [2.57, 1.05, 30.16], [1.01, 10.74, 28.33], [3.93, 8.74, 28.2], [7.96, 3.01, 48.35], [2.51, 1.08, 48.52], [3.87, 3.01, 46.48], [6.6, 1.07, 46.37], [7.96, 3.01, 43.93], [2.5, 1.08, 43.93], [1.14, 10.72, 41.68], [6.6, 1.08, 41.68], [7.96, 3.01, 39.42], [5.23, 4.94, 39.42], [3.87, 3.01, 37.17], [6.6, 1.08, 37.17], [7.96, 3.01, 34.92], [2.5, 1.08, 34.92], [3.87, 3.01, 32.66], [6.6, 1.08, 32.66], [7.93, 3.02, 30.18], [5.3, 4.92, 30.12], [3.59, 3.06, 27.94], [6.71, 0.9, 28.17]], "relaxed_positions_A": [[0.0, 5.79, 7.48], [2.05, 2.89, 7.5], [0.01, 2.9, 10.36], [2.04, 5.79, 10.34], [0.0, 0.0, 13.27], [2.05, 2.89, 13.27], [0.0, 2.89, 16.17], [2.05, 0.0, 16.17], [0.0, 0.0, 19.06], [2.05, 2.89, 19.06], [8.15, 2.91, 21.93], [2.06, 0.03, 21.95], [8.18, 0.06, 24.67], [2.28, 2.65, 25.22], [0.0, 11.57, 7.48], [2.05, 8.68, 7.5], [0.01, 8.69, 10.36], [2.04, 0.0, 10.34], [0.0, 5.79, 13.27], [2.05, 8.68, 13.27], [0.0, 8.68, 16.17], [2.05, 5.79, 16.17], [0.0, 5.79, 19.06], [2.05, 8.68, 19.06], [8.17, 8.67, 21.94], [2.06, 5.74, 22.0], [8.19, 5.74, 24.74], [1.98, 8.75, 24.73], [4.1, 5.79, 7.48], [6.14, 2.89, 7.5], [4.1, 2.9, 10.36], [6.14, 5.79, 10.34], [4.09, 0.0, 13.27], [6.14, 2.89, 13.27], [4.09, 2.89, 16.17], [6.14, 0.0, 16.17], [4.09, 0.0, 19.06], [6.14, 2.89, 19.06], [4.09, 2.86, 22.04], [6.12, 11.56, 21.98], [4.24, 11.37, 25.09], [6.1, 3.03, 24.8], [4.1, 11.57, 7.48], [6.14, 8.68, 7.5], [4.1, 8.69, 10.36], [6.14, 0.0, 10.34], [4.09, 5.79, 13.27], [6.14, 8.68, 13.27], [4.09, 8.68, 16.17], [6.14, 5.79, 16.17], [4.09, 5.79, 19.06], [6.14, 8.68, 19.06], [4.09, 8.7, 21.97], [6.11, 5.8, 21.95], [4.0, 5.94, 24.95], [6.27, 8.56, 24.94], [2.57, 6.83, 48.28], [5.29, 4.9, 48.45], [6.66, 6.83, 46.4], [1.2, 4.9, 46.29], [2.56, 6.83, 43.85], [5.29, 4.9, 43.85], [3.93, 2.97, 41.6], [1.2, 4.9, 41.6], [2.56, 6.83, 39.35], [8.02, 8.76, 39.35], [6.66, 6.83, 37.09], [1.2, 4.9, 37.09], [2.56, 6.83, 34.84], [5.29, 4.9, 34.84], [6.66, 6.83, 32.58], [1.2, 4.9, 32.58], [2.59, 6.83, 30.24], [8.04, 8.73, 30.3], [6.4, 7.16, 28.19], [1.26, 4.94, 28.17], [5.29, 10.69, 48.28], [8.02, 8.76, 48.45], [1.21, 10.69, 46.4], [3.93, 8.76, 46.29], [5.29, 10.69, 43.85], [8.02, 8.76, 43.85], [6.66, 6.83, 41.6], [3.93, 8.76, 41.6], [5.29, 10.69, 39.35], [2.56, 1.04, 39.35], [1.2, 10.69, 37.09], [3.93, 8.76, 37.09], [5.29, 10.69, 34.84], [8.02, 8.76, 34.84], [1.2, 10.69, 32.58], [3.93, 8.76, 32.58], [5.24, 10.73, 30.2], [2.57, 1.04, 30.18], [0.99, 10.75, 28.32], [3.91, 8.76, 28.15], [8.02, 2.97, 48.28], [2.57, 1.04, 48.45], [3.93, 2.97, 46.4], [6.66, 1.04, 46.29], [8.02, 2.97, 43.85], [2.56, 1.04, 43.85], [1.2, 10.69, 41.6], [6.66, 1.04, 41.6], [8.02, 2.97, 39.35], [5.29, 4.9, 39.35], [3.93, 2.97, 37.09], [6.66, 1.04, 37.09], [8.02, 2.97, 34.84], [2.56, 1.04, 34.84], [3.93, 2.97, 32.58], [6.66, 1.04, 32.58], [7.93, 3.02, 30.16], [5.32, 4.92, 30.13], [3.57, 3.07, 27.94], [6.71, 0.94, 28.13]], "largest_force_eV_per_A": 0.045}, "notes_on_the_results": {"warnings": ["Spin–orbit coupling may close or invert PbTe's gap, so its edges may be out by a few tenths of an eV.", "The comparison with measurements had no search of the whole zone, and took every spin–orbit shift from r²SCAN, so it doesn't test how the edges of PbTe are found here."]}, "run_times": ["structure search with the learned potential PET-MAD and D3 (116 atoms): 86 s on 16 vCPUs (AMD EPYC).", "r²SCAN+rVV10 potentials and edges of a bulk crystal in our DFT code, 2 runs (2 atoms): 5 to 8 s each on 16 vCPUs (AMD EPYC, Intel Xeon).", "HSE06 band edges of a bulk crystal in our DFT code, 2 runs (2 atoms): 5 to 7 s each on 16 vCPUs (AMD EPYC).", "r²SCAN+rVV10 relaxation of a slab in our DFT code, 3 runs (56 to 116 atoms): 17 to 125 s each on 16 vCPUs (AMD EPYC, Intel Xeon).", "r²SCAN+rVV10 single point of a slab in our DFT code, 3 runs (56 to 116 atoms): 23 to 120 s each on 16 vCPUs (AMD EPYC).", "HSE06 band edges of CsCl, at listed points and over the zone, in our DFT code (2 atoms): 7 s on 16 vCPUs (AMD EPYC).", "HSE06 band edges of PbTe, at listed points and over the zone, in our DFT code (2 atoms): 8 s on 16 vCPUs (AMD EPYC).", "HSE06 band edges of PbTe over the zone, without and with spin–orbit coupling, each started from r²SCAN, in our DFT code (2 atoms): 23 s on 16 vCPUs (Intel Xeon)."]}